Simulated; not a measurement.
{"material": "Fm-3m NdSe(100) on I4₁/amd TaBO₄(110)", "family": "metals on semiconductors and insulators", "design": {"substrate": "TaBO4", "film": "NdSe", "fit": 1}, "method": "One abrupt interface between two stoichiometric slabs in vacuum, at 0 K, with the film strained to the substrate. Indices are on the axes of each space group's standard setting. Each crystal was relaxed beforehand in r²SCAN+rVV10 in VASP. The learned potential PET-MAD ranked its faces and endings, and with D3 chose the arrangement, and but for magnetic metals and some other magnets set the film's thinning and inner displacements and each slab's far face, which DFT holds as they are. r²SCAN+rVV10 in our DFT code (PAW, 480 eV, dipole correction) relaxed up to 6 Å on each side of the interface, and the same atoms of each slab alone, for up to three pairs of endings. The values are those of the pair with the highest work of separation less the cost of its two cuts, which is the potential's less what the bare slabs gain in DFT. Band edges are those of the unstrained bulk crystals in HSE06, plus any spin–orbit shift from r²SCAN in VASP, lined up by the atoms' potentials in each slab's middle, and followed to the interface along any field there.", "check_against_measurements": {"summary": "The barriers were compared with published measurements on 249 pairs, whatever face was measured and with a pair's two barriers related by its measured gap, and were 0.45 eV off for electrons and 0.53 for holes (root mean square), with the largest misses on wide gaps. Their differences between two substrates under one metal beat predicting none, though for electrons only narrowly without the gaps of over 5 eV, but those between two metals on one substrate didn't: they were 0.44 eV off against 0.38, though 70% of those measured at 0.2 eV or more had the right sign. The works were compared with those of 62 pairs, mostly from liquid drops on ceramics or glass and then raised by 28% (the median by which the solid metals' calculated surface energies exceed their liquids' measured surface tensions), and were 0.76 J/m² too high on average, most of all on nitrides, SiC and diamond, and their differences were worse than predicting none (1.04 against 0.54 J/m²). The dipole is unchecked. Where two metals' barriers were calculated to differ by 0.65 eV or more, the measured difference was typically a third of that, so a ranking of metals is the calculation's, and may not hold in real contacts. The 25 electron barriers that were calculated at 0.6 eV or less, with 1.5 eV or more for holes, were 0.5 eV too low on average. About a fifth of the library was added after this comparison: most of its magnets, ordered alloys and semimetals, every crystal of over 24 atoms, and those with Pr, Nd or a noble gas. Eleven electron barriers with those metals, seven of them Cr's, were then 0.77 eV off, or 0.43 without Cr on BN, which was 2.2 eV too low. Three more were stopped unfinished.", "properties": {"electron barrier": {"bar": "missed, with an error in a change of substrate of 0.63 eV, against a bar of 0.40 and 1.31 for predicting no change", "least_change_taken_as_resolved": "0.65 eV"}, "hole barrier": {"bar": "missed, with an error in a change of substrate of 0.80 eV, against a bar of 0.40 and 1.71 for predicting no change", "least_change_taken_as_resolved": "0.8 eV"}}, "failed": {"a barrier's change between two metals on one substrate": "an error of 0.44 eV, against a bar of 0.40 and 0.38 for predicting no change", "work of separation": "an error in a change of 1.04 J/m², against a bar of 0.45 and 0.54 for predicting no change"}}, "warnings": ["The 4f electrons of Nd are held in the core, as for a trivalent atom, by pslibrary's PAW files with an added f projector that was set by agreement with VASP.", "Nothing tests how far the two crystals would react in time, or whether this interface could be grown. Other faces, endings or oxygen contents can give very different values."], "caution": "Some of these results are doubtful; see the notes after them.", "substrate": {"formula": "TaBO4", "space_group": "I4_1/amd", "lattice_lengths_A": [6.203, 6.203, 5.486], "face": "(110)", "cells_in_the_ending": 1, "outer_planes_before_relaxing": "O₂, TaB at 0.8 Å, O₂ at 1.6 Å, O₂ at 2.2 Å", "on_the_relaxed_bare_face": "each element's outermost atom lies at a depth of 0.0 Å for O, 0.7 Å for B and 1.3 Å for Ta", "hse06_gap_eV": 5.29, "r2scan_rvv10_gap_without_spin_orbit_coupling_eV": 4.11, "spin_orbit_coupling_included": true, "bare_ionisation_energy_eV": 9.17, "bare_electron_affinity_eV": 3.87}, "film": {"formula": "NdSe", "space_group": "Fm-3m", "lattice_lengths_A": [5.956, 5.956, 5.956], "face": "(100)", "cells_in_the_ending": 1, "outer_planes_before_relaxing": "NdSe, NdSe at 3.0 Å", "on_the_relaxed_bare_face": "each element's outermost atom lies at a depth of 0.0 Å for Se and 0.4 Å for Nd", "note": "The lattice lengths are the unstrained crystal's, and the bare levels the strained film's.", "bare_work_function_eV": 2.52}, "fit": "4 cells of NdSe(100) on 3 of TaBO₄(110), with [01-1] along [1-10], in 72.2 Å² and 176 atoms; the film is strained by +4.2% and −2.3% in the plane and +0.0% along its normal", "values": {"electron_barrier_eV": 0.51, "hole_barrier_eV": 4.78, "work_of_separation_J_per_m2": 1.32, "shortest_distance_across_A": 2.27, "interface_dipole_eV": -1.87}, "standard_errors": {}, "definitions": {"electron_barrier_eV": "The substrate's conduction edge less the Fermi level.", "hole_barrier_eV": "The Fermi level less the substrate's valence edge.", "work_of_separation_J_per_m2": "The energy to part the interface into two relaxed slabs, with the film still strained.", "shortest_distance_across_A": "The shortest distance between an atom of the substrate and one of the film.", "interface_dipole_eV": "How far joining raises the film's levels against the substrate's, from where a common vacuum level puts them."}, "search": ["the learned potential PET-MAD, with D3's dispersion, relaxed 32 placings, and has a work of separation of 1.47 J/m² for this one", "TaBO₄ ends, before relaxing and in one cell of its face, in O₂, TaB at 0.8 Å, O₂ at 1.6 Å, O₂ at 2.2 Å", "NdSe ends, before relaxing and in one cell of its face, in NdSe, NdSe at 3.0 Å", "the potential has no spin, and was given La in place of Nd"], "other_endings": [], "bonding": "shortest distance across 2.27 Å (Nd–O, the film's atom first); contacts within 1.17 times their covalent radii and 0.7 Å of both atoms' shortest: Nd–O 8.3 per nm² at 2.27–2.67 Å, Nd–B 1.4 per nm² at 2.87 Å", "structure": {"cell_A": [[-7.438, 4.652, 0.0], [-0.645, -9.303, 0.0], [0.0, 0.0, 43.2]], "symbols": "O O Ta B O O O O Ta B O O O O Ta B O O O O Ta B O O O O Ta B O O O O Ta B O O O O Ta B O O O O Ta B O O O O Ta B O O O O Ta B O O O O Ta B O O O O Ta B O O O O Ta B O O O O Ta B O O O O Ta B O O O O Ta B O O O O Ta B O O O O Ta B O O O O Ta B O O O O Ta B O O O O Ta B O O O O Ta B O O O O Ta B O O O O Ta B O O Nd Se Nd Se Nd Se Nd Se Nd Se Nd Se Nd Se Nd Se Nd Se Nd Se Nd Se Nd Se Nd Se Nd Se Nd Se Nd Se", "substrate_atoms": 144, "positions_from_the_learned_potential_A": [[-6.45, 1.04, 7.07], [-3.88, -1.05, 7.06], [-0.32, -4.65, 8.05], [-4.04, -2.33, 7.8], [-7.55, 2.05, 8.68], [-2.81, -2.04, 8.7], [-1.72, -4.28, 9.39], [-1.19, -0.37, 9.4], [-1.45, -2.32, 10.15], [-2.91, -4.65, 10.18], [-3.06, -3.43, 10.96], [-7.29, 3.43, 10.95], [-2.43, -1.23, 11.56], [-0.47, -3.43, 11.56], [-4.04, -2.33, 12.35], [-7.76, -0.0, 12.35], [-3.76, -0.4, 13.13], [-6.58, 0.4, 13.13], [-0.28, -1.93, 13.76], [-2.63, -2.72, 13.76], [-2.91, -4.65, 14.54], [-1.45, -2.33, 14.54], [-1.61, -1.09, 15.33], [-1.3, -3.56, 15.33], [-6.15, 1.09, 15.95], [-4.2, -1.09, 15.95], [-7.76, -0.0, 16.74], [-4.04, -2.33, 16.74], [-7.48, 1.93, 17.52], [-2.87, -1.93, 17.52], [-1.73, -4.25, 18.14], [-1.18, -0.4, 18.14], [-1.45, -2.33, 18.93], [-2.91, -4.65, 18.93], [-3.07, -3.43, 19.76], [-7.29, 3.43, 19.77], [-2.44, -1.22, 20.35], [-0.47, -3.43, 20.38], [-4.04, -2.3, 21.1], [-7.72, 0.01, 21.14], [-3.74, -0.39, 21.95], [-6.56, 0.39, 21.94], [-0.27, -2.12, 22.71], [-2.69, -2.66, 22.62], [-2.94, -4.66, 23.16], [-1.55, -2.36, 23.54], [-1.47, -1.14, 24.31], [-1.76, -3.63, 24.39], [-1.92, -8.26, 7.07], [-6.14, 3.6, 7.06], [-2.59, 0.0, 8.05], [-6.3, 2.32, 7.8], [-3.02, -7.25, 8.68], [-5.07, 2.61, 8.7], [-3.98, 0.38, 9.39], [-4.1, -5.02, 9.4], [-4.36, -6.98, 10.15], [-5.17, 0.0, 10.18], [-5.32, 1.22, 10.96], [-2.76, -5.88, 10.95], [-5.34, -5.88, 11.56], [-2.74, 1.23, 11.56], [-6.31, 2.33, 12.35], [-2.59, -0.0, 12.35], [-6.67, -5.05, 13.13], [-1.41, 0.4, 13.13], [-3.19, -6.58, 13.76], [-4.89, 1.93, 13.76], [-5.17, -0.0, 14.54], [-3.72, 2.33, 14.54], [-4.52, -5.75, 15.33], [-3.56, 1.09, 15.33], [-1.62, -8.21, 15.95], [-6.46, 3.56, 15.95], [-2.59, -0.0, 16.74], [-6.31, 2.33, 16.74], [-2.95, -7.38, 17.52], [-5.13, 2.72, 17.52], [-4.0, 0.4, 18.14], [-4.08, -5.05, 18.14], [-3.72, 2.33, 18.93], [-5.17, -0.0, 18.93], [-5.33, 1.22, 19.75], [-2.74, -5.87, 19.75], [-5.35, -5.88, 20.38], [-2.75, 1.23, 20.34], [-6.3, 2.29, 21.14], [-2.62, 0.01, 21.12], [-6.68, -5.06, 21.97], [-1.46, 0.4, 21.93], [-3.15, -6.62, 22.52], [-4.92, 2.04, 22.69], [-5.11, 0.07, 23.33], [-4.28, -6.96, 23.4], [-4.2, -5.7, 24.27], [-3.54, 1.16, 24.2], [-4.19, -3.61, 7.07], [-1.61, -5.7, 7.06], [-5.5, -4.65, 8.05], [-1.78, -6.98, 7.8], [-5.28, -2.6, 8.68], [-0.55, -6.69, 8.7], [-6.89, -4.28, 9.39], [-6.37, -0.37, 9.4], [-6.63, -2.32, 10.15], [-0.65, -9.3, 10.18], [-0.79, -8.08, 10.96], [-5.02, -1.22, 10.95], [-7.61, -1.23, 11.56], [-5.65, -3.43, 11.56], [-1.78, -6.98, 12.35], [-5.5, -4.65, 12.35], [-1.5, -5.05, 13.13], [-4.32, -4.25, 13.13], [-5.45, -1.93, 13.76], [-7.8, -2.72, 13.76], [0.0, 0.0, 14.54], [-6.63, -2.33, 14.54], [-6.78, -1.09, 15.33], [-6.47, -3.56, 15.33], [-3.88, -3.56, 15.95], [-1.93, -5.75, 15.95], [-5.5, -4.65, 16.74], [-1.78, -6.98, 16.74], [-5.22, -2.72, 17.52], [-0.6, -6.58, 17.52], [-6.91, -4.25, 18.14], [-6.35, -0.4, 18.14], [-6.63, -2.33, 18.93], [0.0, 0.0, 18.93], [-0.81, -8.09, 19.75], [-5.02, -1.22, 19.74], [-7.59, -1.23, 20.39], [-5.68, -3.42, 20.38], [-1.77, -6.98, 21.08], [-5.53, -4.65, 21.12], [-1.45, -5.05, 21.97], [-4.37, -4.24, 21.94], [-5.45, -1.95, 22.6], [-7.78, -2.73, 22.64], [-0.1, -0.15, 23.21], [-6.73, -1.98, 23.14], [-6.79, -1.08, 24.16], [-7.45, -4.2, 24.76], [-3.26, -0.84, 35.84], [-0.3, -0.25, 36.14], [-0.3, -0.26, 32.97], [-3.25, -0.84, 32.94], [-3.27, -0.84, 29.99], [-0.31, -0.25, 29.82], [-0.4, -0.29, 26.68], [-3.31, -0.87, 26.99], [-6.97, 1.49, 35.84], [-4.02, 2.07, 36.14], [-4.02, 2.07, 32.97], [-6.97, 1.49, 32.94], [-6.96, 1.49, 29.96], [-4.02, 2.07, 29.78], [-4.05, 2.02, 26.36], [-6.96, 1.5, 26.91], [-5.44, -4.33, 35.84], [-2.49, -3.74, 36.14], [-2.49, -3.74, 32.97], [-5.44, -4.33, 32.94], [-5.43, -4.32, 29.99], [-2.48, -3.74, 29.85], [-2.45, -3.73, 26.8], [-5.37, -4.32, 27.02], [-1.72, -6.65, 35.84], [-6.2, -1.42, 36.14], [-6.2, -1.42, 32.97], [-1.72, -6.65, 32.94], [-1.72, -6.65, 29.96], [-6.22, -1.42, 29.78], [-6.21, -1.41, 26.45], [-1.76, -6.65, 26.88]], "relaxed_positions_A": [[-6.45, 1.04, 7.07], [-3.88, -1.05, 7.06], [-0.32, -4.65, 8.05], [-4.04, -2.33, 7.8], [-7.55, 2.05, 8.68], [-2.81, -2.04, 8.7], [-1.72, -4.28, 9.39], [-1.19, -0.37, 9.4], [-1.45, -2.32, 10.15], [-2.91, -4.65, 10.18], [-3.06, -3.43, 10.96], [-7.29, 3.43, 10.95], [-2.43, -1.23, 11.56], [-0.47, -3.43, 11.56], [-4.04, -2.33, 12.35], [-7.76, 0.0, 12.35], [-3.76, -0.4, 13.13], [-6.58, 0.4, 13.13], [-0.28, -1.93, 13.76], [-2.63, -2.72, 13.76], [-2.91, -4.65, 14.54], [-1.45, -2.33, 14.54], [-1.61, -1.09, 15.33], [-1.3, -3.56, 15.33], [-6.15, 1.09, 15.95], [-4.2, -1.09, 15.95], [-7.76, 0.0, 16.74], [-4.04, -2.33, 16.74], [-7.48, 1.93, 17.52], [-2.87, -1.93, 17.52], [-1.73, -4.25, 18.14], [-1.18, -0.4, 18.14], [-1.45, -2.33, 18.93], [-2.91, -4.65, 18.93], [-3.06, -3.43, 19.73], [-7.29, 3.42, 19.72], [-2.43, -1.23, 20.35], [-0.48, -3.43, 20.34], [-4.02, -2.32, 21.13], [-7.75, 0.01, 21.14], [-3.74, -0.41, 21.93], [-6.58, 0.39, 21.92], [-0.27, -2.07, 22.59], [-2.71, -2.67, 22.66], [-2.98, -4.64, 23.28], [-1.46, -2.4, 23.49], [-1.39, -1.15, 24.28], [-1.46, -3.61, 24.26], [-1.92, -8.26, 7.07], [-6.14, 3.6, 7.06], [-2.59, 0.0, 8.05], [-6.3, 2.32, 7.8], [-3.02, -7.25, 8.68], [-5.07, 2.61, 8.7], [-3.98, 0.38, 9.39], [-4.1, -5.02, 9.4], [-4.36, -6.98, 10.15], [-5.17, 0.0, 10.18], [-5.32, 1.22, 10.96], [-2.76, -5.88, 10.95], [-5.34, -5.88, 11.56], [-2.74, 1.23, 11.56], [-6.31, 2.33, 12.35], [-2.59, 0.0, 12.35], [-6.67, -5.05, 13.13], [-1.41, 0.4, 13.13], [-3.19, -6.58, 13.76], [-4.89, 1.93, 13.76], [-5.17, 0.0, 14.54], [-3.72, 2.33, 14.54], [-4.52, -5.75, 15.33], [-3.56, 1.09, 15.33], [-1.62, -8.21, 15.95], [-6.46, 3.56, 15.95], [-2.59, 0.0, 16.74], [-6.31, 2.33, 16.74], [-2.95, -7.38, 17.52], [-5.13, 2.72, 17.52], [-4.0, 0.4, 18.14], [-4.08, -5.05, 18.14], [-3.72, 2.33, 18.93], [-5.17, 0.0, 18.93], [-5.33, 1.23, 19.71], [-2.75, -5.88, 19.72], [-5.33, -5.88, 20.37], [-2.76, 1.24, 20.33], [-6.3, 2.29, 21.12], [-2.61, 0.01, 21.11], [-6.68, -5.08, 21.93], [-1.46, 0.44, 21.91], [-3.16, -6.58, 22.54], [-4.94, 1.96, 22.62], [-5.12, 0.05, 23.32], [-4.31, -6.99, 23.37], [-4.39, -5.84, 24.25], [-3.54, 1.08, 24.14], [-4.19, -3.61, 7.07], [-1.61, -5.7, 7.06], [-5.5, -4.65, 8.05], [-1.78, -6.98, 7.8], [-5.28, -2.6, 8.68], [-0.55, -6.69, 8.7], [-6.89, -4.28, 9.39], [-6.37, -0.37, 9.4], [-6.63, -2.32, 10.15], [-0.65, -9.3, 10.18], [-0.79, -8.08, 10.96], [-5.02, -1.22, 10.95], [-7.61, -1.23, 11.56], [-5.65, -3.43, 11.56], [-1.78, -6.98, 12.35], [-5.5, -4.65, 12.35], [-1.5, -5.05, 13.13], [-4.32, -4.25, 13.13], [-5.45, -1.93, 13.76], [-7.8, -2.72, 13.76], [0.0, 0.0, 14.54], [-6.63, -2.33, 14.54], [-6.78, -1.09, 15.33], [-6.47, -3.56, 15.33], [-3.88, -3.56, 15.95], [-1.93, -5.75, 15.95], [-5.5, -4.65, 16.74], [-1.78, -6.98, 16.74], [-5.22, -2.72, 17.52], [-0.6, -6.58, 17.52], [-6.91, -4.25, 18.14], [-6.35, -0.4, 18.14], [-6.63, -2.33, 18.93], [0.0, 0.0, 18.93], [-0.8, -8.07, 19.72], [-5.02, -1.23, 19.72], [-7.6, -1.23, 20.35], [-5.67, -3.42, 20.35], [-1.78, -6.94, 21.11], [-5.52, -4.65, 21.13], [-1.45, -5.06, 21.96], [-4.41, -4.21, 21.98], [-5.45, -1.92, 22.58], [-7.77, -2.73, 22.59], [-0.09, -0.13, 23.18], [-6.73, -1.99, 23.11], [-6.8, -1.09, 24.14], [-7.41, -4.15, 24.7], [-3.23, -0.82, 35.56], [-0.28, -0.23, 35.86], [-0.28, -0.24, 32.68], [-3.23, -0.82, 32.65], [-3.26, -0.82, 29.79], [-0.29, -0.23, 29.63], [-0.34, -0.27, 26.58], [-3.24, -0.84, 26.87], [-6.95, 1.51, 35.56], [-4.0, 2.09, 35.86], [-4.0, 2.09, 32.68], [-6.95, 1.51, 32.65], [-6.94, 1.52, 29.78], [-4.0, 2.09, 29.56], [-4.03, 2.06, 26.21], [-6.92, 1.54, 26.79], [-5.42, -4.31, 35.56], [-2.46, -3.72, 35.86], [-2.46, -3.73, 32.68], [-5.41, -4.31, 32.65], [-5.38, -4.3, 29.79], [-2.44, -3.71, 29.61], [-2.43, -3.71, 26.41], [-5.37, -4.29, 26.91], [-1.7, -6.63, 35.56], [-6.18, -1.4, 35.86], [-6.18, -1.4, 32.68], [-1.7, -6.63, 32.65], [-1.72, -6.61, 29.76], [-6.2, -1.39, 29.58], [-6.13, -1.35, 26.36], [-1.72, -6.62, 26.74]], "largest_force_eV_per_A": 0.068}, "notes_on_the_results": {"known_limit": "Against measurements of liquid metals on crystals with a gap, this method's works of separation did worse than predicting no change. They are those of ideal, clean faces, and can be many times the measured ones, above all on diamond, SiC and nitrides. ", "warnings": ["The joined cell has rearranged, moving an atom of O in TaBO₄ by 1.3 Å, and another search could end elsewhere.", "The crystals have begun to react or mix, and the values include that. These atoms have lost at least half of their shortest bonds to their own crystal, and are bonded to the other: 1 O of TaBO₄ (from B to Nd)."]}, "run_times": ["structure search with the learned potential PET-MAD and D3 (176 atoms): 528 s on 16 vCPUs (AMD EPYC).", "r²SCAN+rVV10 potentials and edges of a bulk crystal in our DFT code (12 atoms): 7 s on 16 vCPUs (AMD EPYC).", "HSE06 band edges of a bulk crystal in our DFT code (12 atoms): 8 s on 16 vCPUs (AMD EPYC).", "r²SCAN+rVV10 relaxation of a slab in our DFT code, 3 runs (32 to 176 atoms): 77 to 419 s each on 16 vCPUs (Intel Xeon).", "r²SCAN+rVV10 single point of a slab in our DFT code, 3 runs (32 to 176 atoms): 63 to 491 s each on 16 vCPUs (Intel Xeon)."]}